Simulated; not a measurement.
{"series": "Thermal ALD on Al₃Sc(111) with AlH3(N(CH3)3)", "what_changes": "the metal's precursor", "about": "These values are gathered from the members' own records, and the series may have further members that aren't given here. A pair of members is compared in the methods that have both. The methods disagree on it if two put it in opposite orders, each by more than any stated margin, and it's otherwise too close to tell if one is within that margin. Signs are counted likewise. A percentage is null where the mean size is within the margin. Agreement between methods doesn't show that they're right.", "quantities": [{"quantity": "the lowest temperature at which the precursor by itself goes on depositing its metal, or a carbide, nitride, oxide or phosphide of it, in K", "methods_and_checks": ["Our own mean-field simulations of thermal ALD on one face of the film, every 25 °C from 50 to 650 °C, with rate constants from plane-wave DFT: rev-vdW-DF2's structures and vibrations, and each functional's single points. Doses are 10 Pa of the precursor for 2 s and 100 Pa of each co-reactant for 10 s. optB88-vdW is close kin to rev-vdW-DF2, and RPBE has no dispersion, which can give a molecule a false barrier to landing. The model has only the film's own surface and buries free carbon only where a quantity says so, so it can miss the decomposition that ends a real window. It assumes that by-products never return, so that an uphill cycle can run, that a dose of Si or B limits itself, and that just one layer of a compound film can react in a cycle, and mixes freely. It also assumes that H and a co-reactant's own species don't crowd the precursor's, though in DFT's layers they do. Many windows rest on that, so a note gives rev-vdW-DF2's value with shared crowding where it differs. Each cycle has its own list of steps, whose choice can change a carbon-bearing precursor's growth hundreds of times, and decide whether there is any. A full layer can jam, since a step's products need their whole size in it, which can give a false lack of growth. Growth can be very sensitive to those sizes: making one residue 7% smaller cut one cycle's a hundredfold, and giving fragments that differ only in H their own sizes, in place of one, moved some onsets by over 200 K, in several functionals alike. Growth counts as the film's where it's near its composition, the precursor doesn't go on depositing with its residues, and no one foreign solid stays favoured, with over one atom a nm² of its foreign elements on the face, through all the doses (in unlimited growth, the precursor's) of the last cycle, or of most of the last ones where they swing. One usually is after some dose, so a real film may be impure. Growth doesn't count as self-limited where a longer dose of the precursor, or of a co-reactant with Al or Zn, was found to raise the deposit steeply, to several layers. All four functionals put every checked deposition from a halide, a carbonyl or RuO4 too far uphill, by about half of its enthalpy's mean size, so a lack of growth, or etching, may be false even where they agree. This model missed our pass mark against published processes (70% of each outcome right, and temperatures within 50 K, better than guessing their median and 75% in order). So did an earlier version, whose cases guided its changes. It ran at its own doses, on flat faces, and is fitted to no case, but wasn't built blind to any. Growth counted, self-limited or not, at any temperature that the paper tried, unless one foreign solid stayed favoured. The figures are rev-vdW-DF2's. Its new cases are too few for a pass. Of 6 processes that grew the metal, it grew it in 3, but all of those are just old cases with one more dose. In 6 that grew an oxide or a nitride, it grew no metal, but nothing else either. For 7 precursors, its temperatures of decomposition were a mean 219 K from the published ones (42% of the absolute temperature; +162 K with its sign), or 120 K (23%; +40 K) if their carbon can become graphite, against 85 K for guessing their median. Many of the published ones are only upper bounds, and one is disputed. On the old cases, which are no test of the changes, it grew the metal in 19 of the 24 that did (RPBE in 4, and rev-vdW-DF2 in 2 if every adsorbate crowds every other), and wrongly in 3 of the 11 that didn't. It was off by 78 K (16%; +58 K) in 18 lowest reported temperatures of growth, against 47 K for guessing, and by 267 K (50%; +255 K) in 8 of decomposition, or 126 K (24%; +37 K) with graphite, against 86 K. Temperatures outside 50 to 650 °C count as those ends, and without graphite 9 of the 15 precursors didn't decompose below 650 °C. Most of the processes that grew the metal burn the ligands of Ru, Rh or Ir, and none confirms the model's growth from a chloride, or of a silicide or an aluminide. The model also missed our pass mark on published processes for Co, Cu, Ni, Pt, W and four nitrides, with no silicide or aluminide among them. They were listed beforehand, but the model was then changed after runs on closely related cycles, and a few weren't calculated. In rev-vdW-DF2 it grew the metal in 13 of 15 that did (7 if every adsorbate crowds every other, and 4 in RPBE), though two of those were only a Cu precursor's own decomposition. The count stayed at 13 until more of nitrogen's steps were added, which made it 14, but that came after these results had been seen, so the gain is no test. It grew the metal in just 2 of 12 more that had been set aside as poorer tests. It grew a conducting nitride in 2 of 10 that did, and only from 450 °C. Of 28 that gave an oxide, another nitride or nothing, it wrongly grew the conductor in 11 (4 with that crowding), and nothing in 14. With O₂ or O₃ as the only co-reactant, all 12 processes of Co, Cu, Ni and W really gave oxides, but it gave the metal in 7. It was off by a mean 122 K (23% of the absolute temperature; +89 K with its sign) in 11 lowest reported temperatures of growth, most of all on the nitrides, against 79 K for guessing their median. In 11 temperatures of decomposition, many only bounds and none on Cu or Ni, it was off by 264 K (51%; +264 K), or 135 K (26%; +84 K) with graphite, against 66 K. Those figures count as 650 °C the 2 that didn't grow below that, and the 7 that didn't decompose (1 with graphite)."], "members": [{"member": "Sc(Me-amd)3", "note": "No temperature can be given in rev-vdW-DF2, r²SCAN+rVV10, optB88-vdW and RPBE. As the precursor lands, a ligand already lets go of much of its hold on the metal, so its binding includes that, and its first barriers aren't those of the whole molecule. Whether a search finds such a form is partly chance, and can make similar precursors' binding differ by over 2 eV. The precursor's carbon has no sink in the model's main runs, so any that stays shuts the face, and limits the growth by assumption. A lack of deposition by the precursor alone, or a window's upper end, is therefore no sign that it's stable. In the other limit, if its carbon can also become graphite with no barrier, which may be too easy, the precursor alone first goes on depositing at 625 °C in rev-vdW-DF2. Only bare C atoms and chains become graphite, so any other fragments can jam the face, and delay that by over 100 K. Near or below the simulated amounts of CN* and N*, DFT's layers rebuild the face or react, so their saturation is unsure, and a real face may go on reacting."}, {"member": "Sc(Me-amd)Cp2", "note": "No temperature can be given in rev-vdW-DF2, r²SCAN+rVV10, optB88-vdW and RPBE. The precursor's carbon has no sink in the model's main runs, so any that stays shuts the face, and limits the growth by assumption. A lack of deposition by the precursor alone, or a window's upper end, is therefore no sign that it's stable. In the other limit, if its carbon can also become graphite with no barrier, which may be too easy, the precursor alone first goes on depositing at 575 °C in rev-vdW-DF2. Only bare C atoms and chains become graphite, so any other fragments can jam the face, and delay that by over 100 K. Near or below the simulated amounts of N*, DFT's layers rebuild the face or react, so their saturation is unsure, and a real face may go on reacting."}, {"member": "Sc(MeCp)3", "note": "No temperature can be given in rev-vdW-DF2, r²SCAN+rVV10 and RPBE. With shared crowding, 673 K. Any metal from the precursor by itself grows at this compound face's rates, though it would soon cover the face, so such growth may be false. As the precursor lands, a ligand already lets go of much of its hold on the metal, so its binding includes that, and its first barriers aren't those of the whole molecule. Whether a search finds such a form is partly chance, and can make similar precursors' binding differ by over 2 eV. The precursor's carbon has no sink in the model's main runs, so any that stays shuts the face, and limits the growth by assumption. A lack of deposition by the precursor alone, or a window's upper end, is therefore no sign that it's stable. In the other limit, if its carbon can also become graphite with no barrier, which may be too easy, the precursor alone first goes on depositing at 375 °C in rev-vdW-DF2. Only bare C atoms and chains become graphite, so any other fragments can jam the face, and delay that by over 100 K.", "optB88-vdW": 698.0}, {"member": "Sc(N(CH3)2)3", "note": "No temperature can be given in rev-vdW-DF2, r²SCAN+rVV10 and optB88-vdW. With shared crowding, 823 K. Any metal from the precursor by itself grows at this compound face's rates, though it would soon cover the face, so such growth may be false. The precursor's carbon has no sink in the model's main runs, so any that stays shuts the face, and limits the growth by assumption. A lack of deposition by the precursor alone, or a window's upper end, is therefore no sign that it's stable. In the other limit, if its carbon can also become graphite with no barrier, which may be too easy, the precursor alone first goes on depositing at 550 °C in rev-vdW-DF2. Only bare C atoms and chains become graphite, so any other fragments can jam the face, and delay that by over 100 K. Near or below the simulated amounts of C* and N*, DFT's layers rebuild the face or react, so their saturation is unsure, and a real face may go on reacting.", "RPBE": 473.0}, {"member": "Sc(acac)3", "note": "No temperature can be given in rev-vdW-DF2, r²SCAN+rVV10, optB88-vdW and RPBE. The precursor's carbon has no sink in the model's main runs, so any that stays shuts the face, and limits the growth by assumption. A lack of deposition by the precursor alone, or a window's upper end, is therefore no sign that it's stable. In the other limit, if its carbon can also become graphite with no barrier, which may be too easy, the precursor alone still stops up to 650 °C in rev-vdW-DF2. Other residues, or fragments that don't reach bare C, can still shut the face, so that is no sign of stability either. Near or below the simulated amounts of O*, DFT's layers rebuild the face or react, so their saturation is unsure, and a real face may go on reacting."}, {"member": "ScBr3", "note": "None up to 923 K in rev-vdW-DF2, r²SCAN+rVV10, optB88-vdW and RPBE. In rev-vdW-DF2 ScBr3's dose is over 10,000 times its vapour pressure at 50 to 325 °C, so it would probably just condense there. The model doesn't let it, so any growth there may be false."}, {"member": "ScCl3", "note": "None up to 923 K in rev-vdW-DF2, r²SCAN+rVV10, optB88-vdW and RPBE. In rev-vdW-DF2 ScCl3's dose is over 10,000 times its vapour pressure at 50 to 350 °C, so it would probably just condense there. The model doesn't let it, so any growth there may be false."}, {"member": "ScCp2Cl", "note": "No temperature can be given in rev-vdW-DF2, r²SCAN+rVV10, optB88-vdW and RPBE. The precursor's carbon has no sink in the model's main runs, so any that stays shuts the face, and limits the growth by assumption. A lack of deposition by the precursor alone, or a window's upper end, is therefore no sign that it's stable. In the other limit, if its carbon can also become graphite with no barrier, which may be too easy, the precursor alone first goes on depositing at 350 °C in rev-vdW-DF2. Only bare C atoms and chains become graphite, so any other fragments can jam the face, and delay that by over 100 K. Near or below the simulated amounts of C*, DFT's layers rebuild the face or react, so their saturation is unsure, and a real face may go on reacting."}, {"member": "ScCp3", "note": "No temperature can be given in rev-vdW-DF2, r²SCAN+rVV10, optB88-vdW and RPBE. As the precursor lands, a ligand already lets go of much of its hold on the metal, so its binding includes that, and its first barriers aren't those of the whole molecule. Whether a search finds such a form is partly chance, and can make similar precursors' binding differ by over 2 eV. The precursor's carbon has no sink in the model's main runs, so any that stays shuts the face, and limits the growth by assumption. A lack of deposition by the precursor alone, or a window's upper end, is therefore no sign that it's stable. In the other limit, if its carbon can also become graphite with no barrier, which may be too easy, the precursor alone first goes on depositing at 350 °C in rev-vdW-DF2. Only bare C atoms and chains become graphite, so any other fragments can jam the face, and delay that by over 100 K. Near or below the simulated amounts of C*, DFT's layers rebuild the face or react, so their saturation is unsure, and a real face may go on reacting."}, {"member": "ScI3", "note": "None up to 923 K in rev-vdW-DF2, r²SCAN+rVV10, optB88-vdW and RPBE. In rev-vdW-DF2 ScI3's dose is over 10,000 times its vapour pressure at 50 to 325 °C, so it would probably just condense there. The model doesn't let it, so any growth there may be false."}]}, {"quantity": "the lowest temperature at which one dose of the precursor by itself leaves a C atom a nm² in broken ligands, in K", "methods_and_checks": ["Our own mean-field simulations of thermal ALD on one face of the film, every 25 °C from 50 to 650 °C, with rate constants from plane-wave DFT: rev-vdW-DF2's structures and vibrations, and each functional's single points. Doses are 10 Pa of the precursor for 2 s and 100 Pa of each co-reactant for 10 s. optB88-vdW is close kin to rev-vdW-DF2, and RPBE has no dispersion, which can give a molecule a false barrier to landing. The model has only the film's own surface and buries free carbon only where a quantity says so, so it can miss the decomposition that ends a real window. It assumes that by-products never return, so that an uphill cycle can run, that a dose of Si or B limits itself, and that just one layer of a compound film can react in a cycle, and mixes freely. It also assumes that H and a co-reactant's own species don't crowd the precursor's, though in DFT's layers they do. Many windows rest on that, so a note gives rev-vdW-DF2's value with shared crowding where it differs. Each cycle has its own list of steps, whose choice can change a carbon-bearing precursor's growth hundreds of times, and decide whether there is any. A full layer can jam, since a step's products need their whole size in it, which can give a false lack of growth. Growth can be very sensitive to those sizes: making one residue 7% smaller cut one cycle's a hundredfold, and giving fragments that differ only in H their own sizes, in place of one, moved some onsets by over 200 K, in several functionals alike. Growth counts as the film's where it's near its composition, the precursor doesn't go on depositing with its residues, and no one foreign solid stays favoured, with over one atom a nm² of its foreign elements on the face, through all the doses (in unlimited growth, the precursor's) of the last cycle, or of most of the last ones where they swing. One usually is after some dose, so a real film may be impure. Growth doesn't count as self-limited where a longer dose of the precursor, or of a co-reactant with Al or Zn, was found to raise the deposit steeply, to several layers. All four functionals put every checked deposition from a halide, a carbonyl or RuO4 too far uphill, by about half of its enthalpy's mean size, so a lack of growth, or etching, may be false even where they agree. This model missed our pass mark against published processes (70% of each outcome right, and temperatures within 50 K, better than guessing their median and 75% in order). So did an earlier version, whose cases guided its changes. It ran at its own doses, on flat faces, and is fitted to no case, but wasn't built blind to any. Growth counted, self-limited or not, at any temperature that the paper tried, unless one foreign solid stayed favoured. The figures are rev-vdW-DF2's. Its new cases are too few for a pass. Of 6 processes that grew the metal, it grew it in 3, but all of those are just old cases with one more dose. In 6 that grew an oxide or a nitride, it grew no metal, but nothing else either. For 7 precursors, its temperatures of decomposition were a mean 219 K from the published ones (42% of the absolute temperature; +162 K with its sign), or 120 K (23%; +40 K) if their carbon can become graphite, against 85 K for guessing their median. Many of the published ones are only upper bounds, and one is disputed. On the old cases, which are no test of the changes, it grew the metal in 19 of the 24 that did (RPBE in 4, and rev-vdW-DF2 in 2 if every adsorbate crowds every other), and wrongly in 3 of the 11 that didn't. It was off by 78 K (16%; +58 K) in 18 lowest reported temperatures of growth, against 47 K for guessing, and by 267 K (50%; +255 K) in 8 of decomposition, or 126 K (24%; +37 K) with graphite, against 86 K. Temperatures outside 50 to 650 °C count as those ends, and without graphite 9 of the 15 precursors didn't decompose below 650 °C. Most of the processes that grew the metal burn the ligands of Ru, Rh or Ir, and none confirms the model's growth from a chloride, or of a silicide or an aluminide. The model also missed our pass mark on published processes for Co, Cu, Ni, Pt, W and four nitrides, with no silicide or aluminide among them. They were listed beforehand, but the model was then changed after runs on closely related cycles, and a few weren't calculated. In rev-vdW-DF2 it grew the metal in 13 of 15 that did (7 if every adsorbate crowds every other, and 4 in RPBE), though two of those were only a Cu precursor's own decomposition. The count stayed at 13 until more of nitrogen's steps were added, which made it 14, but that came after these results had been seen, so the gain is no test. It grew the metal in just 2 of 12 more that had been set aside as poorer tests. It grew a conducting nitride in 2 of 10 that did, and only from 450 °C. Of 28 that gave an oxide, another nitride or nothing, it wrongly grew the conductor in 11 (4 with that crowding), and nothing in 14. With O₂ or O₃ as the only co-reactant, all 12 processes of Co, Cu, Ni and W really gave oxides, but it gave the metal in 7. It was off by a mean 122 K (23% of the absolute temperature; +89 K with its sign) in 11 lowest reported temperatures of growth, most of all on the nitrides, against 79 K for guessing their median. In 11 temperatures of decomposition, many only bounds and none on Cu or Ni, it was off by 264 K (51%; +264 K), or 135 K (26%; +84 K) with graphite, against 66 K. Those figures count as 650 °C the 2 that didn't grow below that, and the 7 that didn't decompose (1 with graphite)."], "members": [{"member": "Sc(Me-amd)3", "note": "None up to 923 K in RPBE. Perhaps lower in rev-vdW-DF2, r²SCAN+rVV10 and optB88-vdW. As the precursor lands, a ligand already lets go of much of its hold on the metal, so its binding includes that, and its first barriers aren't those of the whole molecule. Whether a search finds such a form is partly chance, and can make similar precursors' binding differ by over 2 eV. The precursor's carbon has no sink in the model's main runs, so any that stays shuts the face, and limits the growth by assumption. A lack of deposition by the precursor alone, or a window's upper end, is therefore no sign that it's stable. In the other limit, if its carbon can also become graphite with no barrier, which may be too easy, the precursor alone first goes on depositing at 625 °C in rev-vdW-DF2. Only bare C atoms and chains become graphite, so any other fragments can jam the face, and delay that by over 100 K. Near or below the simulated amounts of CN* and N*, DFT's layers rebuild the face or react, so their saturation is unsure, and a real face may go on reacting.", "rev-vdW-DF2": 323.0, "r²SCAN+rVV10": 323.0, "optB88-vdW": 323.0}, {"member": "Sc(Me-amd)Cp2", "note": "None up to 923 K in RPBE. Perhaps lower in rev-vdW-DF2, r²SCAN+rVV10 and optB88-vdW. The precursor's carbon has no sink in the model's main runs, so any that stays shuts the face, and limits the growth by assumption. A lack of deposition by the precursor alone, or a window's upper end, is therefore no sign that it's stable. In the other limit, if its carbon can also become graphite with no barrier, which may be too easy, the precursor alone first goes on depositing at 575 °C in rev-vdW-DF2. Only bare C atoms and chains become graphite, so any other fragments can jam the face, and delay that by over 100 K. Near or below the simulated amounts of N*, DFT's layers rebuild the face or react, so their saturation is unsure, and a real face may go on reacting.", "rev-vdW-DF2": 323.0, "r²SCAN+rVV10": 323.0, "optB88-vdW": 323.0}, {"member": "Sc(MeCp)3", "note": "None up to 923 K in RPBE. Any metal from the precursor by itself grows at this compound face's rates, though it would soon cover the face, so such growth may be false. As the precursor lands, a ligand already lets go of much of its hold on the metal, so its binding includes that, and its first barriers aren't those of the whole molecule. Whether a search finds such a form is partly chance, and can make similar precursors' binding differ by over 2 eV. The precursor's carbon has no sink in the model's main runs, so any that stays shuts the face, and limits the growth by assumption. A lack of deposition by the precursor alone, or a window's upper end, is therefore no sign that it's stable. In the other limit, if its carbon can also become graphite with no barrier, which may be too easy, the precursor alone first goes on depositing at 375 °C in rev-vdW-DF2. Only bare C atoms and chains become graphite, so any other fragments can jam the face, and delay that by over 100 K.", "rev-vdW-DF2": 373.0, "r²SCAN+rVV10": 373.0, "optB88-vdW": 373.0}, {"member": "Sc(N(CH3)2)3", "note": "None up to 923 K in RPBE. Perhaps lower in rev-vdW-DF2, r²SCAN+rVV10 and optB88-vdW. Any metal from the precursor by itself grows at this compound face's rates, though it would soon cover the face, so such growth may be false. The precursor's carbon has no sink in the model's main runs, so any that stays shuts the face, and limits the growth by assumption. A lack of deposition by the precursor alone, or a window's upper end, is therefore no sign that it's stable. In the other limit, if its carbon can also become graphite with no barrier, which may be too easy, the precursor alone first goes on depositing at 550 °C in rev-vdW-DF2. Only bare C atoms and chains become graphite, so any other fragments can jam the face, and delay that by over 100 K. Near or below the simulated amounts of C* and N*, DFT's layers rebuild the face or react, so their saturation is unsure, and a real face may go on reacting.", "rev-vdW-DF2": 323.0, "r²SCAN+rVV10": 323.0, "optB88-vdW": 323.0}, {"member": "Sc(acac)3", "note": "None up to 923 K in RPBE. Perhaps lower in rev-vdW-DF2, r²SCAN+rVV10 and optB88-vdW. The precursor's carbon has no sink in the model's main runs, so any that stays shuts the face, and limits the growth by assumption. A lack of deposition by the precursor alone, or a window's upper end, is therefore no sign that it's stable. In the other limit, if its carbon can also become graphite with no barrier, which may be too easy, the precursor alone still stops up to 650 °C in rev-vdW-DF2. Other residues, or fragments that don't reach bare C, can still shut the face, so that is no sign of stability either. Near or below the simulated amounts of O*, DFT's layers rebuild the face or react, so their saturation is unsure, and a real face may go on reacting.", "rev-vdW-DF2": 323.0, "r²SCAN+rVV10": 323.0, "optB88-vdW": 323.0}, {"member": "ScCp2Cl", "note": "None up to 923 K in RPBE. Perhaps lower in rev-vdW-DF2 and r²SCAN+rVV10. The precursor's carbon has no sink in the model's main runs, so any that stays shuts the face, and limits the growth by assumption. A lack of deposition by the precursor alone, or a window's upper end, is therefore no sign that it's stable. In the other limit, if its carbon can also become graphite with no barrier, which may be too easy, the precursor alone first goes on depositing at 350 °C in rev-vdW-DF2. Only bare C atoms and chains become graphite, so any other fragments can jam the face, and delay that by over 100 K. Near or below the simulated amounts of C*, DFT's layers rebuild the face or react, so their saturation is unsure, and a real face may go on reacting.", "rev-vdW-DF2": 323.0, "r²SCAN+rVV10": 323.0, "optB88-vdW": 348.0}, {"member": "ScCp3", "note": "None up to 923 K in RPBE. Perhaps lower in rev-vdW-DF2, r²SCAN+rVV10 and optB88-vdW. As the precursor lands, a ligand already lets go of much of its hold on the metal, so its binding includes that, and its first barriers aren't those of the whole molecule. Whether a search finds such a form is partly chance, and can make similar precursors' binding differ by over 2 eV. The precursor's carbon has no sink in the model's main runs, so any that stays shuts the face, and limits the growth by assumption. A lack of deposition by the precursor alone, or a window's upper end, is therefore no sign that it's stable. In the other limit, if its carbon can also become graphite with no barrier, which may be too easy, the precursor alone first goes on depositing at 350 °C in rev-vdW-DF2. Only bare C atoms and chains become graphite, so any other fragments can jam the face, and delay that by over 100 K. Near or below the simulated amounts of C*, DFT's layers rebuild the face or react, so their saturation is unsure, and a real face may go on reacting.", "rev-vdW-DF2": 323.0, "r²SCAN+rVV10": 323.0, "optB88-vdW": 323.0}], "agreement": {"margin": 25.0, "all methods": {"on_each_member's_sign": {"agree": 7, "disagree": 0}, "on_each_pair's_order": {"agree": 5, "disagree": 0, "too_close_to_tell": 16}}, "r²SCAN+rVV10 against rev-vdW-DF2": {"on_each_member's_sign": {"agree": 7, "disagree": 0}, "on_each_pair's_order": {"agree": 6, "disagree": 0, "too_close_to_tell": 15}, "mean_difference": 0.0, "mean_absolute_difference_as_percent_of_the_mean_size": 0.0, "mean_absolute_difference_in_changes_between_members_as_percent_of_their_mean_size": null}, "optB88-vdW against rev-vdW-DF2": {"on_each_member's_sign": {"agree": 7, "disagree": 0}, "on_each_pair's_order": {"agree": 5, "disagree": 0, "too_close_to_tell": 16}, "mean_difference": 3.57, "mean_absolute_difference_as_percent_of_the_mean_size": 1.1, "mean_absolute_difference_in_changes_between_members_as_percent_of_their_mean_size": null}}}, {"quantity": "the lowest temperature at which the precursor by itself goes on depositing if its carbon can also become graphite with no barrier, in K", "methods_and_checks": ["Our own mean-field simulations of thermal ALD on one face of the film, every 25 °C from 50 to 650 °C, with rate constants from plane-wave DFT: rev-vdW-DF2's structures and vibrations, and each functional's single points. Doses are 10 Pa of the precursor for 2 s and 100 Pa of each co-reactant for 10 s. optB88-vdW is close kin to rev-vdW-DF2, and RPBE has no dispersion, which can give a molecule a false barrier to landing. The model has only the film's own surface and buries free carbon only where a quantity says so, so it can miss the decomposition that ends a real window. It assumes that by-products never return, so that an uphill cycle can run, that a dose of Si or B limits itself, and that just one layer of a compound film can react in a cycle, and mixes freely. It also assumes that H and a co-reactant's own species don't crowd the precursor's, though in DFT's layers they do. Many windows rest on that, so a note gives rev-vdW-DF2's value with shared crowding where it differs. Each cycle has its own list of steps, whose choice can change a carbon-bearing precursor's growth hundreds of times, and decide whether there is any. A full layer can jam, since a step's products need their whole size in it, which can give a false lack of growth. Growth can be very sensitive to those sizes: making one residue 7% smaller cut one cycle's a hundredfold, and giving fragments that differ only in H their own sizes, in place of one, moved some onsets by over 200 K, in several functionals alike. Growth counts as the film's where it's near its composition, the precursor doesn't go on depositing with its residues, and no one foreign solid stays favoured, with over one atom a nm² of its foreign elements on the face, through all the doses (in unlimited growth, the precursor's) of the last cycle, or of most of the last ones where they swing. One usually is after some dose, so a real film may be impure. Growth doesn't count as self-limited where a longer dose of the precursor, or of a co-reactant with Al or Zn, was found to raise the deposit steeply, to several layers. All four functionals put every checked deposition from a halide, a carbonyl or RuO4 too far uphill, by about half of its enthalpy's mean size, so a lack of growth, or etching, may be false even where they agree. This model missed our pass mark against published processes (70% of each outcome right, and temperatures within 50 K, better than guessing their median and 75% in order). So did an earlier version, whose cases guided its changes. It ran at its own doses, on flat faces, and is fitted to no case, but wasn't built blind to any. Growth counted, self-limited or not, at any temperature that the paper tried, unless one foreign solid stayed favoured. The figures are rev-vdW-DF2's. Its new cases are too few for a pass. Of 6 processes that grew the metal, it grew it in 3, but all of those are just old cases with one more dose. In 6 that grew an oxide or a nitride, it grew no metal, but nothing else either. For 7 precursors, its temperatures of decomposition were a mean 219 K from the published ones (42% of the absolute temperature; +162 K with its sign), or 120 K (23%; +40 K) if their carbon can become graphite, against 85 K for guessing their median. Many of the published ones are only upper bounds, and one is disputed. On the old cases, which are no test of the changes, it grew the metal in 19 of the 24 that did (RPBE in 4, and rev-vdW-DF2 in 2 if every adsorbate crowds every other), and wrongly in 3 of the 11 that didn't. It was off by 78 K (16%; +58 K) in 18 lowest reported temperatures of growth, against 47 K for guessing, and by 267 K (50%; +255 K) in 8 of decomposition, or 126 K (24%; +37 K) with graphite, against 86 K. Temperatures outside 50 to 650 °C count as those ends, and without graphite 9 of the 15 precursors didn't decompose below 650 °C. Most of the processes that grew the metal burn the ligands of Ru, Rh or Ir, and none confirms the model's growth from a chloride, or of a silicide or an aluminide. The model also missed our pass mark on published processes for Co, Cu, Ni, Pt, W and four nitrides, with no silicide or aluminide among them. They were listed beforehand, but the model was then changed after runs on closely related cycles, and a few weren't calculated. In rev-vdW-DF2 it grew the metal in 13 of 15 that did (7 if every adsorbate crowds every other, and 4 in RPBE), though two of those were only a Cu precursor's own decomposition. The count stayed at 13 until more of nitrogen's steps were added, which made it 14, but that came after these results had been seen, so the gain is no test. It grew the metal in just 2 of 12 more that had been set aside as poorer tests. It grew a conducting nitride in 2 of 10 that did, and only from 450 °C. Of 28 that gave an oxide, another nitride or nothing, it wrongly grew the conductor in 11 (4 with that crowding), and nothing in 14. With O₂ or O₃ as the only co-reactant, all 12 processes of Co, Cu, Ni and W really gave oxides, but it gave the metal in 7. It was off by a mean 122 K (23% of the absolute temperature; +89 K with its sign) in 11 lowest reported temperatures of growth, most of all on the nitrides, against 79 K for guessing their median. In 11 temperatures of decomposition, many only bounds and none on Cu or Ni, it was off by 264 K (51%; +264 K), or 135 K (26%; +84 K) with graphite, against 66 K. Those figures count as 650 °C the 2 that didn't grow below that, and the 7 that didn't decompose (1 with graphite)."], "members": [{"member": "Sc(Me-amd)3", "note": "No temperature can be given in r²SCAN+rVV10, optB88-vdW and RPBE. With shared crowding, 923 K. As the precursor lands, a ligand already lets go of much of its hold on the metal, so its binding includes that, and its first barriers aren't those of the whole molecule. Whether a search finds such a form is partly chance, and can make similar precursors' binding differ by over 2 eV. The precursor's carbon has no sink in the model's main runs, so any that stays shuts the face, and limits the growth by assumption. A lack of deposition by the precursor alone, or a window's upper end, is therefore no sign that it's stable. In the other limit, if its carbon can also become graphite with no barrier, which may be too easy, the precursor alone first goes on depositing at 625 °C in rev-vdW-DF2. Only bare C atoms and chains become graphite, so any other fragments can jam the face, and delay that by over 100 K. Near or below the simulated amounts of CN* and N*, DFT's layers rebuild the face or react, so their saturation is unsure, and a real face may go on reacting.", "rev-vdW-DF2": 898.0}, {"member": "Sc(Me-amd)Cp2", "note": "No temperature can be given in r²SCAN+rVV10 and RPBE. The precursor's carbon has no sink in the model's main runs, so any that stays shuts the face, and limits the growth by assumption. A lack of deposition by the precursor alone, or a window's upper end, is therefore no sign that it's stable. In the other limit, if its carbon can also become graphite with no barrier, which may be too easy, the precursor alone first goes on depositing at 575 °C in rev-vdW-DF2. Only bare C atoms and chains become graphite, so any other fragments can jam the face, and delay that by over 100 K. Near or below the simulated amounts of N*, DFT's layers rebuild the face or react, so their saturation is unsure, and a real face may go on reacting.", "rev-vdW-DF2": 848.0, "optB88-vdW": 923.0}, {"member": "Sc(MeCp)3", "note": "No temperature can be given in RPBE. Any metal from the precursor by itself grows at this compound face's rates, though it would soon cover the face, so such growth may be false. As the precursor lands, a ligand already lets go of much of its hold on the metal, so its binding includes that, and its first barriers aren't those of the whole molecule. Whether a search finds such a form is partly chance, and can make similar precursors' binding differ by over 2 eV. The precursor's carbon has no sink in the model's main runs, so any that stays shuts the face, and limits the growth by assumption. A lack of deposition by the precursor alone, or a window's upper end, is therefore no sign that it's stable. In the other limit, if its carbon can also become graphite with no barrier, which may be too easy, the precursor alone first goes on depositing at 375 °C in rev-vdW-DF2. Only bare C atoms and chains become graphite, so any other fragments can jam the face, and delay that by over 100 K.", "rev-vdW-DF2": 648.0, "r²SCAN+rVV10": 773.0, "optB88-vdW": 648.0}, {"member": "Sc(N(CH3)2)3", "note": "With shared crowding, 773 K. Any metal from the precursor by itself grows at this compound face's rates, though it would soon cover the face, so such growth may be false. The precursor's carbon has no sink in the model's main runs, so any that stays shuts the face, and limits the growth by assumption. A lack of deposition by the precursor alone, or a window's upper end, is therefore no sign that it's stable. In the other limit, if its carbon can also become graphite with no barrier, which may be too easy, the precursor alone first goes on depositing at 550 °C in rev-vdW-DF2. Only bare C atoms and chains become graphite, so any other fragments can jam the face, and delay that by over 100 K. Near or below the simulated amounts of C* and N*, DFT's layers rebuild the face or react, so their saturation is unsure, and a real face may go on reacting.", "rev-vdW-DF2": 823.0, "r²SCAN+rVV10": 923.0, "optB88-vdW": 873.0, "RPBE": 448.0}, {"member": "Sc(acac)3", "note": "No temperature can be given in rev-vdW-DF2, r²SCAN+rVV10, optB88-vdW and RPBE. The precursor's carbon has no sink in the model's main runs, so any that stays shuts the face, and limits the growth by assumption. A lack of deposition by the precursor alone, or a window's upper end, is therefore no sign that it's stable. In the other limit, if its carbon can also become graphite with no barrier, which may be too easy, the precursor alone still stops up to 650 °C in rev-vdW-DF2. Other residues, or fragments that don't reach bare C, can still shut the face, so that is no sign of stability either. Near or below the simulated amounts of O*, DFT's layers rebuild the face or react, so their saturation is unsure, and a real face may go on reacting."}, {"member": "ScCp2Cl", "note": "No temperature can be given in RPBE. With shared crowding, 648 K. The precursor's carbon has no sink in the model's main runs, so any that stays shuts the face, and limits the growth by assumption. A lack of deposition by the precursor alone, or a window's upper end, is therefore no sign that it's stable. In the other limit, if its carbon can also become graphite with no barrier, which may be too easy, the precursor alone first goes on depositing at 350 °C in rev-vdW-DF2. Only bare C atoms and chains become graphite, so any other fragments can jam the face, and delay that by over 100 K. Near or below the simulated amounts of C*, DFT's layers rebuild the face or react, so their saturation is unsure, and a real face may go on reacting.", "rev-vdW-DF2": 623.0, "r²SCAN+rVV10": 698.0, "optB88-vdW": 623.0}, {"member": "ScCp3", "note": "No temperature can be given in RPBE. With shared crowding, 648 K. As the precursor lands, a ligand already lets go of much of its hold on the metal, so its binding includes that, and its first barriers aren't those of the whole molecule. Whether a search finds such a form is partly chance, and can make similar precursors' binding differ by over 2 eV. The precursor's carbon has no sink in the model's main runs, so any that stays shuts the face, and limits the growth by assumption. A lack of deposition by the precursor alone, or a window's upper end, is therefore no sign that it's stable. In the other limit, if its carbon can also become graphite with no barrier, which may be too easy, the precursor alone first goes on depositing at 350 °C in rev-vdW-DF2. Only bare C atoms and chains become graphite, so any other fragments can jam the face, and delay that by over 100 K. Near or below the simulated amounts of C*, DFT's layers rebuild the face or react, so their saturation is unsure, and a real face may go on reacting.", "rev-vdW-DF2": 623.0, "r²SCAN+rVV10": 698.0, "optB88-vdW": 598.0}], "agreement": {"margin": 25.0, "all methods but RPBE": {"on_each_member's_sign": {"agree": 5, "disagree": 0}, "on_each_pair's_order": {"agree": 6, "disagree": 0, "too_close_to_tell": 4}}, "all methods": {"on_each_member's_sign": {"agree": 5, "disagree": 0}, "on_each_pair's_order": {"agree": 6, "disagree": 0, "too_close_to_tell": 4}}, "optB88-vdW against rev-vdW-DF2": {"on_each_member's_sign": {"agree": 5, "disagree": 0}, "on_each_pair's_order": {"agree": 6, "disagree": 0, "too_close_to_tell": 4}, "mean_difference": 20.0, "mean_absolute_difference_as_percent_of_the_mean_size": 4.2, "mean_absolute_difference_in_changes_between_members_as_percent_of_their_mean_size": 38.5}, "r²SCAN+rVV10 against rev-vdW-DF2": {"on_each_member's_sign": {"agree": 4, "disagree": 0}, "on_each_pair's_order": {"agree": 3, "disagree": 0, "too_close_to_tell": 3}, "mean_difference": 93.8, "mean_absolute_difference_as_percent_of_the_mean_size": 13.8, "mean_absolute_difference_in_changes_between_members_as_percent_of_their_mean_size": 28.0}}}, {"quantity": "the width of the film's window of self-limited growth up to 400 °C, in K (25 for each temperature in it)", "methods_and_checks": ["Our own mean-field simulations of thermal ALD on one face of the film, every 25 °C from 50 to 650 °C, with rate constants from plane-wave DFT: rev-vdW-DF2's structures and vibrations, and each functional's single points. Doses are 10 Pa of the precursor for 2 s and 100 Pa of each co-reactant for 10 s. optB88-vdW is close kin to rev-vdW-DF2, and RPBE has no dispersion, which can give a molecule a false barrier to landing. The model has only the film's own surface and buries free carbon only where a quantity says so, so it can miss the decomposition that ends a real window. It assumes that by-products never return, so that an uphill cycle can run, that a dose of Si or B limits itself, and that just one layer of a compound film can react in a cycle, and mixes freely. It also assumes that H and a co-reactant's own species don't crowd the precursor's, though in DFT's layers they do. Many windows rest on that, so a note gives rev-vdW-DF2's value with shared crowding where it differs. Each cycle has its own list of steps, whose choice can change a carbon-bearing precursor's growth hundreds of times, and decide whether there is any. A full layer can jam, since a step's products need their whole size in it, which can give a false lack of growth. Growth can be very sensitive to those sizes: making one residue 7% smaller cut one cycle's a hundredfold, and giving fragments that differ only in H their own sizes, in place of one, moved some onsets by over 200 K, in several functionals alike. Growth counts as the film's where it's near its composition, the precursor doesn't go on depositing with its residues, and no one foreign solid stays favoured, with over one atom a nm² of its foreign elements on the face, through all the doses (in unlimited growth, the precursor's) of the last cycle, or of most of the last ones where they swing. One usually is after some dose, so a real film may be impure. Growth doesn't count as self-limited where a longer dose of the precursor, or of a co-reactant with Al or Zn, was found to raise the deposit steeply, to several layers. All four functionals put every checked deposition from a halide, a carbonyl or RuO4 too far uphill, by about half of its enthalpy's mean size, so a lack of growth, or etching, may be false even where they agree. This model missed our pass mark against published processes (70% of each outcome right, and temperatures within 50 K, better than guessing their median and 75% in order). So did an earlier version, whose cases guided its changes. It ran at its own doses, on flat faces, and is fitted to no case, but wasn't built blind to any. Growth counted, self-limited or not, at any temperature that the paper tried, unless one foreign solid stayed favoured. The figures are rev-vdW-DF2's. Its new cases are too few for a pass. Of 6 processes that grew the metal, it grew it in 3, but all of those are just old cases with one more dose. In 6 that grew an oxide or a nitride, it grew no metal, but nothing else either. For 7 precursors, its temperatures of decomposition were a mean 219 K from the published ones (42% of the absolute temperature; +162 K with its sign), or 120 K (23%; +40 K) if their carbon can become graphite, against 85 K for guessing their median. Many of the published ones are only upper bounds, and one is disputed. On the old cases, which are no test of the changes, it grew the metal in 19 of the 24 that did (RPBE in 4, and rev-vdW-DF2 in 2 if every adsorbate crowds every other), and wrongly in 3 of the 11 that didn't. It was off by 78 K (16%; +58 K) in 18 lowest reported temperatures of growth, against 47 K for guessing, and by 267 K (50%; +255 K) in 8 of decomposition, or 126 K (24%; +37 K) with graphite, against 86 K. Temperatures outside 50 to 650 °C count as those ends, and without graphite 9 of the 15 precursors didn't decompose below 650 °C. Most of the processes that grew the metal burn the ligands of Ru, Rh or Ir, and none confirms the model's growth from a chloride, or of a silicide or an aluminide. The model also missed our pass mark on published processes for Co, Cu, Ni, Pt, W and four nitrides, with no silicide or aluminide among them. They were listed beforehand, but the model was then changed after runs on closely related cycles, and a few weren't calculated. In rev-vdW-DF2 it grew the metal in 13 of 15 that did (7 if every adsorbate crowds every other, and 4 in RPBE), though two of those were only a Cu precursor's own decomposition. The count stayed at 13 until more of nitrogen's steps were added, which made it 14, but that came after these results had been seen, so the gain is no test. It grew the metal in just 2 of 12 more that had been set aside as poorer tests. It grew a conducting nitride in 2 of 10 that did, and only from 450 °C. Of 28 that gave an oxide, another nitride or nothing, it wrongly grew the conductor in 11 (4 with that crowding), and nothing in 14. With O₂ or O₃ as the only co-reactant, all 12 processes of Co, Cu, Ni and W really gave oxides, but it gave the metal in 7. It was off by a mean 122 K (23% of the absolute temperature; +89 K with its sign) in 11 lowest reported temperatures of growth, most of all on the nitrides, against 79 K for guessing their median. In 11 temperatures of decomposition, many only bounds and none on Cu or Ni, it was off by 264 K (51%; +264 K), or 135 K (26%; +84 K) with graphite, against 66 K. Those figures count as 650 °C the 2 that didn't grow below that, and the 7 that didn't decompose (1 with graphite)."], "members": [{"member": "Sc(Me-amd)3", "note": "As the precursor lands, a ligand already lets go of much of its hold on the metal, so its binding includes that, and its first barriers aren't those of the whole molecule. Whether a search finds such a form is partly chance, and can make similar precursors' binding differ by over 2 eV. The precursor's carbon has no sink in the model's main runs, so any that stays shuts the face, and limits the growth by assumption. A lack of deposition by the precursor alone, or a window's upper end, is therefore no sign that it's stable. In the other limit, if its carbon can also become graphite with no barrier, which may be too easy, the precursor alone first goes on depositing at 625 °C in rev-vdW-DF2. Only bare C atoms and chains become graphite, so any other fragments can jam the face, and delay that by over 100 K. At 400 °C in rev-vdW-DF2 the cycles don't settle, but swing, and their mean is given. Such swings need the model's uniform layer, and may not be real. Near or below the simulated amounts of CN* and N*, DFT's layers rebuild the face or react, so their saturation is unsure, and a real face may go on reacting.", "rev-vdW-DF2": 0.0, "r²SCAN+rVV10": 0.0, "optB88-vdW": 0.0, "RPBE": 0.0}, {"member": "Sc(Me-amd)Cp2", "note": "The precursor's carbon has no sink in the model's main runs, so any that stays shuts the face, and limits the growth by assumption. A lack of deposition by the precursor alone, or a window's upper end, is therefore no sign that it's stable. In the other limit, if its carbon can also become graphite with no barrier, which may be too easy, the precursor alone first goes on depositing at 575 °C in rev-vdW-DF2. Only bare C atoms and chains become graphite, so any other fragments can jam the face, and delay that by over 100 K. At 400 °C in rev-vdW-DF2 the cycles don't settle, but swing, and their mean is given. Such swings need the model's uniform layer, and may not be real. Near or below the simulated amounts of N*, DFT's layers rebuild the face or react, so their saturation is unsure, and a real face may go on reacting.", "rev-vdW-DF2": 0.0, "r²SCAN+rVV10": 0.0, "optB88-vdW": 0.0, "RPBE": 0.0}, {"member": "Sc(MeCp)3", "note": "Any metal from the precursor by itself grows at this compound face's rates, though it would soon cover the face, so such growth may be false. As the precursor lands, a ligand already lets go of much of its hold on the metal, so its binding includes that, and its first barriers aren't those of the whole molecule. Whether a search finds such a form is partly chance, and can make similar precursors' binding differ by over 2 eV. The precursor's carbon has no sink in the model's main runs, so any that stays shuts the face, and limits the growth by assumption. A lack of deposition by the precursor alone, or a window's upper end, is therefore no sign that it's stable. In the other limit, if its carbon can also become graphite with no barrier, which may be too easy, the precursor alone first goes on depositing at 375 °C in rev-vdW-DF2. Only bare C atoms and chains become graphite, so any other fragments can jam the face, and delay that by over 100 K. Near or below the simulated amounts of N*, DFT's layers rebuild the face or react, so their saturation is unsure, and a real face may go on reacting.", "rev-vdW-DF2": 0.0, "r²SCAN+rVV10": 0.0, "optB88-vdW": 0.0, "RPBE": 0.0}, {"member": "Sc(N(CH3)2)3", "note": "Any metal from the precursor by itself grows at this compound face's rates, though it would soon cover the face, so such growth may be false. The precursor's carbon has no sink in the model's main runs, so any that stays shuts the face, and limits the growth by assumption. A lack of deposition by the precursor alone, or a window's upper end, is therefore no sign that it's stable. In the other limit, if its carbon can also become graphite with no barrier, which may be too easy, the precursor alone first goes on depositing at 550 °C in rev-vdW-DF2. Only bare C atoms and chains become graphite, so any other fragments can jam the face, and delay that by over 100 K. At 400 °C in rev-vdW-DF2 the cycles don't settle, but swing, and their mean is given. Such swings need the model's uniform layer, and may not be real. Near or below the simulated amounts of C* and N*, DFT's layers rebuild the face or react, so their saturation is unsure, and a real face may go on reacting.", "rev-vdW-DF2": 0.0, "r²SCAN+rVV10": 0.0, "optB88-vdW": 0.0, "RPBE": 0.0}, {"member": "Sc(acac)3", "note": "The precursor's carbon has no sink in the model's main runs, so any that stays shuts the face, and limits the growth by assumption. A lack of deposition by the precursor alone, or a window's upper end, is therefore no sign that it's stable. In the other limit, if its carbon can also become graphite with no barrier, which may be too easy, the precursor alone still stops up to 650 °C in rev-vdW-DF2. Other residues, or fragments that don't reach bare C, can still shut the face, so that is no sign of stability either. Near or below the simulated amounts of N* and O*, DFT's layers rebuild the face or react, so their saturation is unsure, and a real face may go on reacting.", "rev-vdW-DF2": 0.0, "r²SCAN+rVV10": 0.0, "optB88-vdW": 0.0, "RPBE": 0.0}, {"member": "ScBr3", "note": "In rev-vdW-DF2 ScBr3's dose is over 10,000 times its vapour pressure at 50 to 325 °C, so it would probably just condense there. The model doesn't let it, so any growth there may be false. Near or below the simulated amounts of N*, DFT's layers rebuild the face or react, so their saturation is unsure, and a real face may go on reacting.", "rev-vdW-DF2": 0.0, "r²SCAN+rVV10": 0.0, "optB88-vdW": 0.0, "RPBE": 0.0}, {"member": "ScCl3", "note": "In rev-vdW-DF2 ScCl3's dose is over 10,000 times its vapour pressure at 50 to 350 °C, so it would probably just condense there. The model doesn't let it, so any growth there may be false. Near or below the simulated amounts of N*, DFT's layers rebuild the face or react, so their saturation is unsure, and a real face may go on reacting.", "rev-vdW-DF2": 0.0, "r²SCAN+rVV10": 0.0, "optB88-vdW": 0.0, "RPBE": 0.0}, {"member": "ScCp2Cl", "note": "The precursor's carbon has no sink in the model's main runs, so any that stays shuts the face, and limits the growth by assumption. A lack of deposition by the precursor alone, or a window's upper end, is therefore no sign that it's stable. In the other limit, if its carbon can also become graphite with no barrier, which may be too easy, the precursor alone first goes on depositing at 350 °C in rev-vdW-DF2. Only bare C atoms and chains become graphite, so any other fragments can jam the face, and delay that by over 100 K. Near or below the simulated amounts of C* and N*, DFT's layers rebuild the face or react, so their saturation is unsure, and a real face may go on reacting.", "rev-vdW-DF2": 0.0, "r²SCAN+rVV10": 0.0, "optB88-vdW": 0.0, "RPBE": 0.0}, {"member": "ScCp3", "note": "As the precursor lands, a ligand already lets go of much of its hold on the metal, so its binding includes that, and its first barriers aren't those of the whole molecule. Whether a search finds such a form is partly chance, and can make similar precursors' binding differ by over 2 eV. The precursor's carbon has no sink in the model's main runs, so any that stays shuts the face, and limits the growth by assumption. A lack of deposition by the precursor alone, or a window's upper end, is therefore no sign that it's stable. In the other limit, if its carbon can also become graphite with no barrier, which may be too easy, the precursor alone first goes on depositing at 350 °C in rev-vdW-DF2. Only bare C atoms and chains become graphite, so any other fragments can jam the face, and delay that by over 100 K. Near or below the simulated amounts of C* and N*, DFT's layers rebuild the face or react, so their saturation is unsure, and a real face may go on reacting.", "rev-vdW-DF2": 0.0, "r²SCAN+rVV10": 0.0, "optB88-vdW": 0.0, "RPBE": 0.0}, {"member": "ScI3", "note": "No calculated solid limits how fast AlH3 and AlH2I can leave, so that volatility is assumed. In rev-vdW-DF2 ScI3's dose is over 10,000 times its vapour pressure at 50 to 325 °C, so it would probably just condense there. The model doesn't let it, so any growth there may be false. Near or below the simulated amounts of N*, DFT's layers rebuild the face or react, so their saturation is unsure, and a real face may go on reacting.", "rev-vdW-DF2": 0.0, "r²SCAN+rVV10": 0.0, "optB88-vdW": 0.0, "RPBE": 0.0}], "agreement": {"margin": 25.0, "all methods but RPBE": {"on_each_member's_sign": {"agree": 0, "disagree": 0, "too_close_to_tell": 10}, "on_each_pair's_order": {"agree": 0, "disagree": 0, "too_close_to_tell": 45}}, "all methods": {"on_each_member's_sign": {"agree": 0, "disagree": 0, "too_close_to_tell": 10}, "on_each_pair's_order": {"agree": 0, "disagree": 0, "too_close_to_tell": 45}}, "r²SCAN+rVV10 against rev-vdW-DF2": {"on_each_member's_sign": {"agree": 0, "disagree": 0, "too_close_to_tell": 10}, "on_each_pair's_order": {"agree": 0, "disagree": 0, "too_close_to_tell": 45}, "mean_difference": 0.0, "mean_absolute_difference_as_percent_of_the_mean_size": null, "mean_absolute_difference_in_changes_between_members_as_percent_of_their_mean_size": null}, "optB88-vdW against rev-vdW-DF2": {"on_each_member's_sign": {"agree": 0, "disagree": 0, "too_close_to_tell": 10}, "on_each_pair's_order": {"agree": 0, "disagree": 0, "too_close_to_tell": 45}, "mean_difference": 0.0, "mean_absolute_difference_as_percent_of_the_mean_size": null, "mean_absolute_difference_in_changes_between_members_as_percent_of_their_mean_size": null}, "RPBE against rev-vdW-DF2": {"on_each_member's_sign": {"agree": 0, "disagree": 0, "too_close_to_tell": 10}, "on_each_pair's_order": {"agree": 0, "disagree": 0, "too_close_to_tell": 45}, "mean_difference": 0.0, "mean_absolute_difference_as_percent_of_the_mean_size": null, "mean_absolute_difference_in_changes_between_members_as_percent_of_their_mean_size": null}}}]}